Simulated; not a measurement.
{"formula": "RhSi3P3", "space_group": "P2_1", "property": "surface energy and band edges", "of": {"face": "(0 1 0)", "terminations": ["P, with P at 0.25 Å and 2 P at 0.43 Å beneath it as cut", "Si, with 2 Si at 0.42 Å beneath it as cut"]}, "method": {"name": "r²SCAN on a slab", "program": "dft"}, "notes": ["The slab's two sides differ, so its energy and stress are their means, and any pair of numbers is in the order of the terminations.", "The slab is bare and stoichiometric. A learned potential (PET-OMat) chose its cut.", "The remaining notes are on the crystal's structure and ground state.", "The gap in r²SCAN is typically 20 to 30% too narrow, by our tests."], "caution": "Some of these results are doubtful; see the notes after them.", "values": {"mean_surface_energy_J_per_m2": null, "ionisation_energy_eV": null, "electron_affinity_eV": null}, "structure": {"cell": {"a": 6.065, "b": 5.865, "c": 13.061, "beta": 90.02}, "sites": [["Rh", "2a", 0.012, 0, 0.3795], ["Rh", "2a", 0.4849, 0.0705, 0.8796], ["Si", "2a", 0.0626, 0.531, 0.9299], ["Si", "2a", 0.0849, 0.3751, 0.4515], ["Si", "2a", 0.1604, 0.5019, 0.1821], ["Si", "2a", 0.3739, 0.9655, 0.715], ["Si", "2a", 0.3719, 0.9456, 0.4279], ["Si", "2a", 0.4683, 0.9487, 0.1727], ["P", "2a", 0.0305, 0.1123, 0.6747], ["P", "2a", 0.1133, 0.1436, 0.9267], ["P", "2a", 0.1304, 0.1136, 0.2111], ["P", "2a", 0.3589, 0.5785, 0.6814], ["P", "2a", 0.4034, 0.6869, 0.9476], ["P", "2a", 0.4386, 0.5535, 0.4301]], "relaxed_in": "r²SCAN", "starting_structure": "a guess, made by putting other elements into another crystal's structure, and relaxing or resizing it with learned potentials", "slab": {"atoms": 84, "thickness_A": 17.6, "surface_cell": {"a": 6.07, "b": 13.06, "gamma": 90.0}}}, "ground_state": {"method": "r²SCAN", "program": "dft", "energy_above_hull_meV_per_atom": 26, "magnetic_order": "none"}, "notes_on_the_results": {"notes": ["As cut, the slab has an electric field inside, from a polar cut or from charge that passes between its sides, and it wasn't relaxed. Another termination of this face needn't have one. Such a field tilts a slab's levels, and makes its energy depend on its thickness. So its figures are unreliable, and none is given as a value.", "The cut breaks 5.0 Si–P (2.29 to 2.34 Å), 2.5 Rh–P (2.40 to 2.47 Å) and 2.5 Rh–Si (2.34 to 2.43 Å) bonds per nm², for the two new faces together.", "The remaining notes are on the crystal's structure and ground state.", "The crystal lies 26 meV per atom above another structure of this formula, one from our own calculations in space group Cm."], "on_the_method": {"known_error": "None applies, since it gives no value."}}, "run_times": {"this_property": ["The learned potential PET-OMat, first guess at the structure, which DFT may not use (28 atoms): 13 s on 4 vCPUs (Intel Xeon).", "The learned potential PET-OMat, screening and relaxations of candidate slabs, 5 runs (at most 128 atoms): from 83 s (1 face) to 12 min (13 faces) on 16 vCPUs (AMD EPYC), summing to 24 min.", "r²SCAN relaxation in a fixed cell, 10 runs (cell with vacuum): from 14 s (28 atoms, 9 k-points, 6 steps) to 8.7 min (168 atoms, 14 k-points, 10 steps) on 16 vCPUs (AMD EPYC), summing to 21 min.", "r²SCAN single point, 5 runs (28 atoms): from 15 s (6 k-points, cell with vacuum) to 31 s (40 k-points) on 4 vCPUs (AMD EPYC), summing to 2.0 min.", "r²SCAN single point, 25 runs: from 12 s (28 atoms, 70 k-points) to 8.7 min (168 atoms, 30 k-points, cell with vacuum) on 16 vCPUs (AMD EPYC), summing to 55 min.", "r²SCAN single point with band energies, 3 runs (cell with vacuum): from 56 s (56 atoms, 16 k-points, bands at 22 k-points) to 12 min (168 atoms, 30 k-points, bands at 14 k-points) on 16 vCPUs (AMD EPYC), summing to 15 min.", "r²SCAN single point with band energies, 2 runs (28 atoms, bands at 1 k-point): 20 s (18 k-points) and 25 s (36 k-points) on 4 vCPUs (AMD EPYC).", "HSE06 single point with band energies (28 atoms, 36 k-points, bands at 7 k-points): 43 s on 32 vCPUs (AMD EPYC).", "HSE06 single point, 4 runs (cell with vacuum): from 27 s (28 atoms, 6 k-points) to 10 min (112 atoms, 4 k-points) on 16 vCPUs (AMD EPYC), summing to 15 min.", "Together these used 35 vCPU-hours.", "These runs were for 6 cuts of its faces together."]}}